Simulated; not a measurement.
{"property": "nucleation of a metal on a surface: a small cluster, flat against heaped", "metal": "Cu", "atoms": 3, "substrate": "bare GaN(10-10)", "series": ["Cu clusters on bare GaN(10-10), by the number of atoms", "Clusters of 3 atoms on bare GaN(10-10), by the metal", "Clusters of 3 Cu atoms, by the substrate"], "slab": "The slab was cut from the bulk crystal, with 4 bilayers and a bare, relaxed back. The lowest 2 are held. Its cell has 96 atoms.", "method": "Plane-wave PAW DFT, with a dipole correction, a 2×2 k-mesh and 0.03 eV of Gaussian smearing, from which the energies are extrapolated to none. r²SCAN+rVV10 (cutoff 510 eV) chose the structures. PBEsol (510 eV) and rev-vdW-DF2 (510 eV) relaxed those again wherever they give a value, with no wider search. All are on r²SCAN+rVV10's lattice. In the DFT code each final energy had a search for lower electronic states with collinear spins, which doesn't try every magnetic order. There is no spin–orbit, zero-point or thermal term, and no vibrations were calculated. The free atom is in each method's lowest state, which needn't be the real atom's.", "search": "The learned potentials PET-MAD-S v1.6.0 and PET-OMat-S v1.0.0 (with D3) and a third one relaxed 370 random, grown and altered starts, and any that split or came within 4.3 Å of its periodic image was dropped. r²SCAN+rVV10 at 450 eV on a 1×1 k-mesh shifted off Γ began to relax 17 of their low structures, and went on with 5, of which 3 had the full settings. A potential also chose some of the relaxations' steps, but every structure here ends on DFT's own forces (at most 0.06 eV/Å, or 0.08 in the other relaxed methods).", "definitions": "A cluster is heaped if an atom sits on top of others, or stands over 1.2 Å above one and clearly further from the slab, so an upright one counts. Any other is called flat, and can be tilted, puckered or even three-dimensional. Either may be a saddle. One under which a bond of the slab has parted counts apart, as reacted. Reactions, alloying and defects weren't searched for. But for their difference, the energies are of the lower of flat and heaped, and a positive binding is a gain.", "known_errors": "This method missed our own marks against measurements. In r²SCAN+rVV10, dimers' binding on metals had a median error of 47% (0.09 eV; always guessing the measured median gives 34%), too strong in 6 of 14, with the right sign in 10 of 11 changes over 0.1 eV. Lone atoms' binding, nearly all on metals, had a median error of 26% (0.53 eV; always guessing the measured median gives 15%), too strong in 21 of 26, with the right sign in 48 of 62 changes over 0.1 eV. Whether the flat cluster of six is the lower gave the observed wetting in 50 of 59 pairs, and wrongly said 'wets' in 9 and 'does not wet' in 0, while guessing that metals alone are wetted gets 50. No nitride, silica or passivated face was among these. A search of twice the effort from another seed, on 25 random pairs of this sort, ended over 0.1 eV lower for 8 of 129 structures and as much higher for 1 (by at most 1.2 eV, or 11% of that one's binding against free atoms). It found 6 forms that the first hadn't, and missed 3. With a denser mesh (and a metal one layer thicker) or a wider sheet, the binding per atom of 12 clusters of four against free atoms moved by at most 0.09 eV (2%). Heaped less flat moved by at most 0.11 eV (10% of its mean size), but for one case whose new search missed the lowest heap, by 2.0 eV.", "energies_eV": {"heaped less flat, for the whole cluster (positive if flat is lower)": {"r²SCAN+rVV10": 1.1, "PBEsol": 0.99, "rev-vdW-DF2": 0.84}, "binding per atom, against lone adatoms": {"r²SCAN+rVV10": 0.56, "PBEsol": 0.64, "rev-vdW-DF2": 0.53}, "binding of the last atom, against a lone adatom": {"r²SCAN+rVV10": 0.99, "PBEsol": 1.08, "rev-vdW-DF2": 0.79}, "energy per atom over the bulk metal": {"r²SCAN+rVV10": 1.04, "PBEsol": 1.04, "rev-vdW-DF2": 0.88}, "binding per atom, against free atoms": {"r²SCAN+rVV10": 3.1, "PBEsol": 3.03, "rev-vdW-DF2": 2.72}}, "agreement_on_the_sign": {"heaped less flat, for the whole cluster (positive if flat is lower)": "all 3 methods agree", "binding per atom, against lone adatoms": "all 3 methods agree"}, "structures_in_r²SCAN+rVV10": {"surface_cell_ang": [[10.85, 0.0], [-4.94, 9.09]], "flat": {"shape": "planar", "raised_atoms": 0, "distances_between_neighbours_ang": [2.33, 2.33, 2.53], "each_atom's_nearest_in_the_slab_ang": ["N 1.92", "N 1.92", "Ga 2.57, Ga 2.57"], "heights_over_the_clean_slab's_highest_atom_but_H_ang": [1.45, 1.45, 2.08], "largest_move_of_a_slab_atom_but_H_ang": 0.31, "bader_charge_e": 0.42, "atoms'_Hirshfeld_moments_muB": [-0.1, -0.1, -0.2], "moment_of_the_cell_muB": -1.0, "highest_filled_and_lowest_empty_level_on_the_mesh_from_the_vacuum_eV": [-4.24, -3.73], "binding_within_the_cluster_lifted_off_and_frozen_eV": 3.91, "binding_of_that_frozen_cluster_to_the_slab_eV": 5.38, "distance_to_its_periodic_image_ang": 8.6, "atoms_from_its_middle_ang": ["Cu 1.41 0.06 -0.21", "Cu -0.82 -1.15 -0.21", "Cu -0.59 1.08 0.42"], "nearest_slab_atoms_ang": ["N 2.28 -0.89 -1.63", "N -0.50 -2.40 -1.63", "Ga 0.69 1.99 -1.62", "Ga -2.04 0.50 -1.62", "Ga 0.57 -1.06 -2.58", "N -0.34 0.63 -2.63", "Ga 3.41 0.46 -2.48", "Ga -2.24 -2.61 -2.48", "N 2.44 2.13 -2.53", "N -3.12 -0.89 -2.53", "N -0.18 3.64 -1.66", "N -2.95 2.13 -1.66"]}, "heaped": {"shape": "planar", "raised_atoms": 1, "distances_between_neighbours_ang": [2.28, 2.3, 2.36], "each_atom's_nearest_in_the_slab_ang": ["N 1.87", "N 4.11", "N 1.90"], "heights_over_the_clean_slab's_highest_atom_but_H_ang": [1.77, 3.75, 1.81], "largest_move_of_a_slab_atom_but_H_ang": 0.4, "bader_charge_e": 0.41, "atoms'_Hirshfeld_moments_muB": [0.0, 0.1, 0.2], "moment_of_the_cell_muB": 1.0, "highest_filled_and_lowest_empty_level_on_the_mesh_from_the_vacuum_eV": [-3.78, -3.54], "binding_within_the_cluster_lifted_off_and_frozen_eV": 3.96, "binding_of_that_frozen_cluster_to_the_slab_eV": 4.23, "distance_to_its_periodic_image_ang": 8.8, "atoms_from_its_middle_ang": ["Cu 0.96 0.65 -0.67", "Cu 0.08 -0.06 1.31", "Cu -1.04 -0.59 -0.63"], "nearest_slab_atoms_ang": ["N 1.29 0.97 -2.48", "N -1.52 -0.55 -2.47", "Ga -0.58 -2.27 -2.33", "Ga 2.15 -0.69 -2.65", "Ga -0.44 0.74 -3.32"]}}, "lone_adatom": {"binding_against_the_free_atom_eV": {"r²SCAN+rVV10": 2.54, "PBEsol": 2.39, "rev-vdW-DF2": 2.19}, "in_r²SCAN+rVV10": {"each_atom's_nearest_in_the_slab_ang": ["N 1.90"], "heights_over_the_clean_slab's_highest_atom_but_H_ang": [1.43], "largest_move_of_a_slab_atom_but_H_ang": 0.34, "bader_charge_e": 0.22, "atoms'_Hirshfeld_moments_muB": [0.5], "moment_of_the_cell_muB": 1.0, "highest_filled_and_lowest_empty_level_on_the_mesh_from_the_vacuum_eV": [-4.88, -4.03]}}, "free_atom's_unpaired_electrons": {"r²SCAN+rVV10": 1.0, "PBEsol": 1.0, "rev-vdW-DF2": 1.0, "HSE06+D3(BJ)": 1.0}, "bulk_metal_cohesive_energy_eV": {"r²SCAN+rVV10": 4.14, "PBEsol": 4.08, "rev-vdW-DF2": 3.6}, "clean_slab_in_r²SCAN+rVV10": {"band_edges_from_the_vacuum_on_a_2x2_mesh_through_Gamma_eV": [-5.87, -3.91]}, "other_runs": "Those of the lone adatom, the clean slab and the other references are in this pair's record of two atoms, and each smaller cluster's in its own.", "run_times": ["relaxations with a learned potential, and not DFT, 4 runs (99 atoms): 1 to 13 s each on one shared H100.", "search for a cluster's structures on the learned potential PET-MAD-S v1.6.0 (99 atoms): 327 s on 8 vCPUs (AMD EPYC).", "search for a cluster's structures on the learned potential PET-OMat-S v1.0.0 (99 atoms): 187 s on 8 vCPUs (Intel Xeon).", "r²SCAN+rVV10 points of a first look at a cluster, in the DFT code, 9 runs (99 atoms): 112 to 209 s each on 8 vCPUs (AMD EPYC, Intel Xeon).", "r²SCAN+rVV10 points of a first look at a cluster (first steps chosen on PET-MAD-S v1.6.0, corrected to them), in the DFT code, 4 runs (99 atoms): 147 to 178 s each on 8 vCPUs (AMD EPYC).", "r²SCAN+rVV10 points of a first look at a cluster (first steps chosen on PET-OMat-S v1.0.0, corrected to them), in the DFT code, 4 runs (99 atoms): 121 to 149 s each on 8 vCPUs (AMD EPYC).", "r²SCAN+rVV10 points that relax a cluster, in the DFT code, 3 runs (99 atoms): 75 to 102 s each on 8 vCPUs (AMD EPYC, Intel Xeon).", "r²SCAN+rVV10 points that relax a cluster (first steps chosen on PET-OMat-S v1.0.0, corrected to them), in the DFT code, 2 runs (99 atoms): 269 to 309 s each on 8 vCPUs (AMD EPYC).", "r²SCAN+rVV10 points that relax a cluster, with the search for lower states, in the DFT code, 2 runs (99 atoms): 499 to 813 s each on 16 vCPUs (AMD EPYC).", "r²SCAN+rVV10 points that relax a cluster, with the search for lower states (first steps chosen on PET-OMat-S v1.0.0, corrected to them), in the DFT code (99 atoms): 693 s on 16 vCPUs (AMD EPYC).", "PBEsol points that relax a cluster, with the search for lower states, in the DFT code (99 atoms): 237 s on 16 vCPUs (AMD EPYC).", "rev-vdW-DF2 points that relax a cluster, with the search for lower states, in the DFT code (99 atoms): 315 s on 16 vCPUs (AMD EPYC).", "r²SCAN+rVV10 single points of a cluster lifted off its slab, with the search for lower states, in the DFT code, 2 runs (3 atoms): 57 to 80 s each on 8 vCPUs (AMD EPYC).", "PBEsol points that relax a cluster, with the search for lower states (first steps chosen on PET-OMat-S v1.0.0, corrected to them), in the DFT code (99 atoms): 340 s on 16 vCPUs (AMD EPYC).", "rev-vdW-DF2 points that relax a cluster, with the search for lower states (first steps chosen on PET-OMat-S v1.0.0, corrected to them), in the DFT code (99 atoms): 257 s on 16 vCPUs (AMD EPYC)."]}